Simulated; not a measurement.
{"material": "Pnma Sb₂Se₃(100) on Pnma La₂TiO₅(100)", "family": "junctions of semiconductors and insulators", "design": {"substrate": "La2TiO5", "film": "Sb2Se3", "fit": 1}, "method": "One abrupt interface between two stoichiometric slabs in vacuum, at 0 K, with the film strained to the substrate. Indices are on the axes of each space group's standard setting. Each crystal was relaxed beforehand in r²SCAN+rVV10 in VASP. The learned potential PET-MAD ranked its faces and endings, and with D3 chose the arrangement, and but for magnetic metals and some other magnets set the film's thinning and inner displacements and each slab's far face, which DFT holds as they are. r²SCAN+rVV10 in our DFT code (PAW, 480 eV, dipole correction) relaxed up to 6 Å on each side of the interface, and the same atoms of each slab alone, for up to three pairs of endings. The values are those of the pair with the highest work of separation less the cost of its two cuts, which is the potential's less what the bare slabs gain in DFT. Band edges are those of the unstrained bulk crystals in HSE06, plus any spin–orbit shift from r²SCAN in VASP, lined up by the atoms' potentials in each slab's middle, and followed to the interface along any field there.", "check_against_measurements": {"summary": "The valence offsets were compared with published measurements on 103 pairs, whatever face was measured, and the conduction offsets on 40, many of them derived from measured gaps. They were 0.91 and 0.93 eV off (root mean square). Half of the valence offsets were within 0.38 eV, but 19 missed by over 1 eV, and the worst by 3.9 eV. Sorted afterwards, those with a face that is said to be made neutral by a partly filled plane, or with a warning of a field, did no better than predicting no change, and those with a gap of over 6 eV were about 1.2 eV off. The work and the dipole are unchecked. About a fifth of the library was added after this comparison: most of its magnets, ordered alloys and semimetals, every crystal of over 24 atoms, and those with Pr, Nd or a noble gas.", "properties": {"valence offset": {"bar": "missed, with a mean error in a change of 0.92 eV, against a bar of 0.35 and 1.76 for predicting no change", "least_change_taken_as_resolved": "0.95 eV"}, "conduction offset": {"bar": "missed, with a mean error in a change of 0.70 eV, against a bar of 0.35 and 1.42 for predicting no change", "least_change_taken_as_resolved": "0.95 eV"}}}, "warnings": ["Only those faces of La₂TiO₅ that have small cells were tried, so it may have one of lower energy.", "Nothing tests how far the two crystals would react in time, or whether this interface could be grown. Other faces, endings or oxygen contents can give very different values."], "caution": "Some of these results are doubtful; see the notes after them.", "substrate": {"formula": "La2TiO5", "space_group": "Pnma", "lattice_lengths_A": [10.996, 3.919, 11.378], "face": "(100)", "cells_in_the_ending": 1, "outer_planes_before_relaxing": "O, O at 0.5 Å, La at 1.1 Å, La at 1.6 Å (the cut goes through a plane of O₂, and leaves it partly filled, with O)", "on_the_relaxed_bare_face": "each element's outermost atom lies at a depth of 0.0 Å for O, 0.7 Å for La and 1.4 Å for Ti", "hse06_gap_eV": 5.09, "r2scan_rvv10_gap_without_spin_orbit_coupling_eV": 3.82, "spin_orbit_coupling_included": true, "bare_ionisation_energy_eV": 6.49, "bare_electron_affinity_eV": 1.39}, "film": {"formula": "Sb2Se3", "space_group": "Pnma", "lattice_lengths_A": [11.993, 3.991, 11.636], "face": "(100)", "cells_in_the_ending": 1, "outer_planes_before_relaxing": "Se, SbSe at 0.9 Å, SbSe at 2.0 Å, SbSe at 3.0 Å", "on_the_relaxed_bare_face": "each element's outermost atom lies at a depth of 0.0 Å for Se and 0.9 Å for Sb", "note": "The lattice lengths are the unstrained crystal's, and the bare levels the strained film's.", "hse06_gap_eV": 1.34, "r2scan_rvv10_gap_without_spin_orbit_coupling_eV": 1.12, "spin_orbit_coupling_included": true, "bare_ionisation_energy_eV": 5.46, "bare_electron_affinity_eV": 4.12}, "fit": "1 cell of Sb₂Se₃(100) on 1 of La₂TiO₅(100), with [010] along [010], in 44.6 Å² and 104 atoms; the film is strained by −1.8% and −2.2% in the plane and +2.3% along its normal", "values": {"valence_offset_eV": 1.93, "conduction_offset_eV": -1.83, "work_of_separation_J_per_m2": 0.85, "shortest_distance_across_A": 2.07, "interface_dipole_eV": 0.9, "alignment": "straddling (type I), with the lower conduction edge in Sb₂Se₃ and the higher valence edge in Sb₂Se₃"}, "standard_errors": {}, "definitions": {"valence_offset_eV": "The film's valence edge less the substrate's.", "conduction_offset_eV": "The film's conduction edge less the substrate's.", "work_of_separation_J_per_m2": "The energy to part the interface into two relaxed slabs, with the film still strained.", "shortest_distance_across_A": "The shortest distance between an atom of the substrate and one of the film.", "interface_dipole_eV": "How far joining raises the film's levels against the substrate's, from where a common vacuum level puts them."}, "search": ["the learned potential PET-MAD, with D3's dispersion, relaxed 32 placings, and has a work of separation of 0.87 J/m² for this one", "La₂TiO₅ ends, before relaxing and in one cell of its face, in O, O at 0.5 Å, La at 1.1 Å, La at 1.6 Å (the cut goes through a plane of O₂, and leaves it partly filled, with O)", "Sb₂Se₃ ends, before relaxing and in one cell of its face, in Se, SbSe at 0.9 Å, SbSe at 2.0 Å, SbSe at 3.0 Å"], "other_endings": [], "bonding": "shortest distance across 2.07 Å (Sb–O, the film's atom first); contacts within 1.17 times their covalent radii and 0.7 Å of both atoms' shortest: Sb–O 2.2 per nm² at 2.07 Å, Se–La 6.7 per nm² at 3.14–3.23 Å", "structure": {"cell_A": [[3.919, 0.0, 0.0], [0.0, 11.378, 0.0], [0.0, 0.0, 60.48]], "symbols": "O O La La Ti O O O O O O Ti La La O O O O La La Ti O O O O O O Ti La La O O O O La La Ti O O O O O O Ti La La O O O O La La Ti O O O O O O Ti La La O O Se Sb Se Se Sb Sb Se Se Sb Se Se Sb Se Se Sb Sb Se Se Sb Se Se Sb Se Se Sb Sb Se Se Sb Se Se Sb Se Se Sb Sb Se Se Sb Se", "substrate_atoms": 64, "positions_from_the_learned_potential_A": [[2.15, 6.86, 7.29], [1.03, 2.66, 7.29], [1.01, 8.63, 7.99], [1.02, 4.95, 8.14], [1.01, 1.66, 8.71], [2.92, 8.74, 9.29], [1.0, 11.03, 8.91], [2.96, 1.52, 9.29], [0.92, 7.02, 9.75], [2.93, 5.19, 9.54], [1.0, 3.17, 9.85], [2.89, 6.99, 10.13], [2.95, 10.84, 10.54], [2.95, 3.27, 11.14], [2.91, 7.2, 11.87], [0.99, 10.2, 12.0], [2.94, 1.16, 12.26], [0.98, 3.76, 12.57], [0.98, 8.13, 13.22], [0.98, 0.7, 13.66], [0.98, 4.23, 14.29], [2.94, 8.29, 14.57], [0.98, 6.08, 14.66], [2.94, 4.27, 14.78], [0.98, 9.96, 15.05], [2.94, 0.39, 15.17], [0.98, 2.6, 15.26], [2.94, 9.92, 15.54], [2.94, 6.38, 16.17], [2.94, 2.44, 16.61], [2.94, 9.44, 17.26], [0.98, 6.85, 17.57], [2.94, 4.53, 17.76], [0.98, 1.93, 18.07], [0.98, 8.94, 18.72], [0.98, 4.99, 19.16], [0.98, 1.46, 19.79], [2.94, 8.77, 20.07], [0.98, 10.99, 20.16], [2.94, 1.42, 20.28], [0.98, 7.11, 20.55], [2.94, 5.3, 20.67], [0.98, 3.09, 20.75], [2.94, 7.14, 21.03], [2.94, 10.68, 21.67], [2.94, 3.25, 22.11], [2.94, 7.62, 22.75], [0.98, 10.21, 23.03], [2.94, 1.14, 23.27], [0.98, 3.68, 23.61], [0.98, 8.14, 24.2], [0.98, 0.64, 24.66], [0.98, 4.26, 25.31], [2.94, 8.22, 25.63], [0.98, 6.11, 25.36], [2.94, 4.22, 25.69], [0.99, 9.91, 26.04], [2.95, 0.32, 26.24], [0.98, 2.48, 26.21], [2.87, 9.82, 26.59], [2.94, 6.18, 27.08], [2.94, 2.5, 27.44], [2.89, 9.14, 28.27], [0.97, 4.91, 27.62], [2.94, 6.41, 53.19], [0.98, 4.73, 52.27], [0.98, 9.47, 52.32], [2.94, 2.67, 51.06], [2.94, 8.2, 51.06], [0.98, 0.52, 50.09], [0.99, 5.73, 49.89], [2.94, 10.41, 48.96], [2.94, 3.82, 48.74], [0.98, 2.0, 47.89], [2.94, 7.68, 46.91], [0.98, 9.47, 46.1], [0.98, 4.78, 45.91], [2.94, 0.04, 44.94], [2.94, 6.14, 44.7], [0.98, 2.28, 43.95], [0.98, 8.4, 43.72], [2.94, 3.66, 42.74], [2.94, 10.33, 42.56], [0.98, 0.74, 41.74], [2.94, 6.43, 40.77], [0.98, 4.65, 39.97], [0.99, 9.33, 39.78], [2.94, 2.7, 38.8], [2.94, 7.98, 38.56], [0.98, 0.46, 37.82], [0.98, 5.72, 37.58], [2.94, 10.46, 36.61], [2.94, 3.78, 36.43], [0.98, 2.0, 35.62], [2.93, 7.83, 34.56], [0.95, 9.74, 33.67], [0.97, 4.7, 33.56], [2.93, 0.21, 32.69], [2.93, 6.2, 32.52], [0.97, 2.31, 31.46], [0.97, 8.46, 31.31], [2.93, 3.77, 30.3], [2.92, 10.17, 30.13], [0.97, 0.69, 29.26]], "relaxed_positions_A": [[2.15, 6.86, 7.29], [1.03, 2.66, 7.29], [1.01, 8.63, 7.99], [1.02, 4.95, 8.14], [1.01, 1.66, 8.71], [2.92, 8.74, 9.29], [1.0, 11.03, 8.91], [2.96, 1.52, 9.29], [0.92, 7.02, 9.75], [2.93, 5.19, 9.54], [1.0, 3.17, 9.85], [2.89, 6.99, 10.13], [2.95, 10.84, 10.54], [2.95, 3.27, 11.14], [2.91, 7.2, 11.87], [0.99, 10.2, 12.0], [2.94, 1.16, 12.26], [0.98, 3.76, 12.57], [0.98, 8.13, 13.22], [0.98, 0.7, 13.66], [0.98, 4.23, 14.29], [2.94, 8.29, 14.57], [0.98, 6.08, 14.66], [2.94, 4.27, 14.78], [0.98, 9.96, 15.05], [2.94, 0.39, 15.17], [0.98, 2.6, 15.26], [2.94, 9.92, 15.54], [2.94, 6.38, 16.17], [2.94, 2.44, 16.61], [2.94, 9.44, 17.26], [0.98, 6.85, 17.57], [2.94, 4.53, 17.76], [0.98, 1.93, 18.07], [0.98, 8.94, 18.72], [0.98, 4.99, 19.16], [0.98, 1.46, 19.79], [2.94, 8.77, 20.07], [0.98, 10.99, 20.16], [2.94, 1.42, 20.28], [0.98, 7.11, 20.55], [2.94, 5.3, 20.67], [0.98, 3.09, 20.75], [2.94, 7.14, 21.03], [2.94, 10.68, 21.67], [2.94, 3.25, 22.11], [2.94, 7.62, 22.75], [0.98, 10.23, 23.05], [2.94, 1.14, 23.26], [0.98, 3.63, 23.63], [0.98, 8.15, 24.19], [0.98, 0.67, 24.64], [0.98, 4.25, 25.32], [2.95, 8.23, 25.65], [0.98, 6.1, 25.34], [2.94, 4.22, 25.68], [1.0, 9.92, 26.04], [2.95, 0.34, 26.23], [0.98, 2.5, 26.24], [2.83, 9.85, 26.59], [2.94, 6.19, 27.06], [2.94, 2.5, 27.45], [2.86, 9.19, 28.29], [0.98, 4.94, 27.61], [2.94, 6.37, 53.2], [0.98, 4.69, 52.28], [0.98, 9.44, 52.34], [2.94, 2.63, 51.07], [2.94, 8.17, 51.07], [0.98, 0.49, 50.11], [0.99, 5.7, 49.9], [2.94, 10.37, 48.97], [2.94, 3.79, 48.75], [0.98, 1.96, 47.9], [2.94, 7.65, 46.92], [0.98, 9.44, 46.11], [0.98, 4.75, 45.93], [2.94, 0.01, 44.95], [2.94, 6.11, 44.71], [0.98, 2.25, 43.96], [0.98, 8.36, 43.73], [2.94, 3.63, 42.76], [2.94, 10.3, 42.57], [0.98, 0.7, 41.76], [2.94, 6.4, 40.78], [0.98, 4.62, 39.98], [0.99, 9.3, 39.79], [2.94, 2.67, 38.82], [2.94, 7.95, 38.57], [0.98, 0.43, 37.84], [0.98, 5.68, 37.6], [2.94, 10.43, 36.63], [2.94, 3.75, 36.44], [0.98, 1.96, 35.63], [2.93, 7.78, 34.58], [0.96, 9.71, 33.66], [0.97, 4.65, 33.6], [2.93, 0.18, 32.76], [2.93, 6.16, 32.56], [0.97, 2.26, 31.49], [0.97, 8.39, 31.3], [2.93, 3.72, 30.34], [2.91, 10.13, 30.14], [0.97, 0.68, 29.26]], "largest_force_eV_per_A": 0.026}, "notes_on_the_results": {"warnings": ["La₂TiO₅'s bare levels, and so the dipole, are those of its partly filled plane, and may be far from a real surface's. So may the line-up, where the crystals hardly bond.", "The joined cell has rearranged, moving an atom of O in La₂TiO₅ by 2.3 Å, and another search could end elsewhere.", "Alone, the slab of La₂TiO₅ has rearranged, moving an atom of O by 1.7 Å. Its bare levels are that slab's, and the work is measured against it."]}, "run_times": ["structure search with the learned potential PET-MAD and D3 (104 atoms): 279 s on 16 vCPUs (AMD EPYC).", "r²SCAN+rVV10 potentials and edges of a bulk crystal in our DFT code, 2 runs (20 to 32 atoms): 9 to 27 s each on 16 vCPUs (AMD EPYC).", "HSE06 band edges of a bulk crystal in our DFT code (32 atoms): 17 s on 60 vCPUs (AMD EPYC).", "HSE06 band edges of a bulk crystal in our DFT code (20 atoms): 43 s on 16 vCPUs (AMD EPYC).", "r²SCAN+rVV10 relaxation of a slab in our DFT code, 3 runs (40 to 104 atoms): 49 to 1,291 s each on 16 vCPUs (AMD EPYC, Intel Xeon).", "r²SCAN+rVV10 single point of a slab in our DFT code, 3 runs (40 to 104 atoms): 35 to 211 s each on 16 vCPUs (AMD EPYC, Intel Xeon)."]}